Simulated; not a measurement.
{"property": "cleavage", "host": "SnO2", "host_structure": "rutile-type", "plane": "(1 1 0)", "series": ["The cleavage of rutile-type SnO2", "The cleavage of rutile-type crystals on (1 1 0)"], "definition": "The work of separation is the energy to part the crystal at a cut, per unit area, and so is the sum of the two new faces' energies. The rigid one moves the two sides apart with no atom relaxed, and the traction is its slope with the opening. The cut is the one with the lowest relaxed work that was found in the plane's own cell, and the lowest work also counts any wider cell that was searched. Griffith's toughness is the stress intensity at which a sharp mode-I crack on this plane releases the lowest work, by anisotropic elasticity in plane strain. It is given as a range over the directions of the crack's front. It leaves out lattice trapping and plastic flow, so a ductile metal's real toughness is far higher. The z axis is the plane's normal, so a slab's upper face is (1 1 0).", "method": "r²SCAN in VASP 6.6.1 (a patched build), on 30 atoms that are 16.8 Å thick, in a cell of 3.20 × 6.73 Å, with about 12.5 Å of vacuum once they're apart. The learned potential PET-MAD ranked 13 cuts of the plane's own cell, and searched the lowest for other forms, in 168 relaxations from shakes and bursts of heat. It searched 3 doubled cells likewise, for reconstructions and stepped cuts, in 2602 more. r²SCAN then relaxed the starts that are listed, and every value and structure here is DFT's. No atom was added or removed, and a reconstruction of a longer period would be missed. Forms in which N or O pairs as in a molecule were left out, where there was any other. Proposed forms in which a layer peels off were left out, since in a metastable crystal they begin another phase. So were clean faces on which the search's heat or hard shakes had put an atom on another element's site, or sunk one metal below another, which takes diffusion. The slab's middle, with 8 of its atoms, was held as in the crystal. The rest was relaxed on 12 k-points, and the energy is on 24 k-points, with Gaussian smearing of 0.07 eV and, where its faces differ, a dipole correction. A relaxation had that only if the slab has a gap and its two vacuum levels differ by over 1 eV. The closed cell has the same points in the plane, and its cut was opened by lengthening its third vector. All values are from plane waves to 600 eV and the PAW datasets Sn_d_GW and O_GW_new. Stresses were corrected for the basis's Pulay stress. Moments, parallel on each face, were tried on the atoms that lose bonds, in the rigid cut and in any low slab with a gap under 0.6 eV. A magnetic state is given if it's over 4 meV lower, so where moments are just setting in, a traction can be too high by a few per cent of the peak. PBEsol and r²SCAN+rVV10 repeated the key energies, and the traction at r²SCAN's peak, as single points on its structures, strained to their own lattices, but for r²SCAN+rVV10, which is on r²SCAN's. HSE06 repeated the relaxed work on the unstrained structures and 12 k-points, with r²SCAN's change to the finer mesh added. The other functionals had the starting moments of r²SCAN's magnetic states, and tried no others. Bader's charges are from critic2. Neighbours are listed out to 2.51 Å, or to 1.22 times the nearest one's distance if that is more, and gaps are those on the k-mesh. There is no spin–orbit coupling, zero-point motion or temperature.", "known_errors": "On the cases calculated so far, the main method missed its check against published measurements, most of them taken from abstracts or at second hand: Griffith's toughness was off by 31% (0.18 MPa√m) at the median of 37 measured planes of brittle crystals, and too low in 25, and the order was right in 92% of the pairs whose measurements differ by over 30%. The plane of lowest toughness was one that is seen to cleave most readily in 36 of 47 crystals. In a sample of planes, a finer k-mesh or a thicker slab moved the work by under 1%, but by 3% where a face reconstructs deeply. Single points in a second code, our DFT code, on the same structures gave most works within 2%, and all within about 4%. With dispersion a slab still attracts its images: twice the vacuum raised such functionals' works by up to 0.013 J/m², which is 3% of a layered crystal's. A harder search of the wider cells was then added wherever a wider form competes, except in metallic elements, but such a plane may have a still lower one. The traction is that of the cut of the lowest rigid work, and on the learned potential another cut's peak is over 10% lower in 4% of planes.", "rigid_work_of_separation_J_per_m2": {"r2SCAN": 3.46, "PBEsol": 3.05, "r2SCAN+rVV10": 3.86}, "relaxed_work_of_separation_J_per_m2": {"r2SCAN": 2.69, "PBEsol": 2.35, "r2SCAN+rVV10": 3.11, "HSE06": 2.48}, "agreement_on_the_lowest_work": "The methods span 0.76 J/m², or 29% of their mean size.", "peak_traction_GPa": {"r2SCAN": 27.4, "PBEsol": 25.1, "r2SCAN+rVV10": 28.8}, "agreement_on_the_traction": "The methods span 3.7 GPa, or 14% of their mean size.", "opening_at_the_peak_r2SCAN_ang": 0.45, "Griffith_toughness_r2SCAN_MPa_sqrt_m": [0.79, 0.94], "stiffness_along_the_normal_r2SCAN_GPa": 417, "cut": {"bonds_broken_in_the_cell": "2 Sn–O of 2.06 Å", "outermost_atoms": "1 O on both faces", "gap_between_its_atomic_planes_ang": 0.75, "bonds_broken_per_nm2": 9.3, "rigid_work_per_broken_bond_r2SCAN_eV": 2.33}, "perfect_crystal_r2SCAN": {"space_group": "P4_2/mnm (136)", "conventional_cell_to_which_the_indices_refer": {"a_ang": 4.762, "c_ang": 3.203}, "gap_eV": 1.73, "atoms": [{"element": "O", "neighbours_ang": "3 Sn at 2.065", "bader_charge_e": -1.3}, {"element": "Sn", "neighbours_ang": "6 O at 2.065", "bader_charge_e": 2.6}]}, "rigid_opening_r2SCAN": {"columns": ["opening_ang", "energy_J_per_m2", "traction_GPa", "gap_eV"], "rows": ["0 | 0.0 | -0.04 | 1.73", "0.15 | 0.162 | 19.2 | 1.65", "0.3 | 0.513 | 26.2 | 1.56", "0.45 | 0.92 | 27.4 | 1.46", "0.6 | 1.321 | 25.6 | 1.26", "0.8 | 1.795 | 21.6 | 1.0", "1.05 | 2.267 | 16.0 | 0.78", "1.4 | 2.723 | 10.2 | 0.62", "1.9 | 3.087 | 4.96 | 0.56", "2.6 | 3.307 | 1.97 | 0.59", "3.6 | 3.412 | 0.49 | 0.63", "apart | 3.465 | – | 0.64"]}, "starts_on_the_coarser_mesh_r2SCAN": [{"start": "the rigid cut", "work_J_per_m2": 2.69, "ended": "as the one given"}, {"start": "the rigid cut", "cut": {"bonds_broken_in_the_cell": "4 Sn–O of 2.06 Å", "outermost_atoms": "1 Sn + 2 O on the upper face and 1 O on the lower", "shape": "the sides interlock by 1.31 Å"}, "work_J_per_m2": 5.58}, {"start": "the rigid cut", "cut": {"bonds_broken_in_the_cell": "2 Sn–O of 2.06 Å, 4 Sn–O of 2.07 Å", "outermost_atoms": "1 Sn + 1 O on both faces", "shape": "it shares one atomic plane's atoms between the sides"}, "work_J_per_m2": 4.87}, {"start": "the potential's lowest", "cut": {"bonds_broken_in_the_cell": "2 Sn–O of 2.06 Å, 4 Sn–O of 2.07 Å", "outermost_atoms": "1 Sn + 1 O on both faces", "shape": "it shares one atomic plane's atoms between the sides"}, "work_J_per_m2": 3.01}, {"start": "the potential's lowest", "cut": {"bonds_broken_in_the_cell": "2 Sn–O of 2.06 Å, 4 Sn–O of 2.07 Å", "outermost_atoms": "1 Sn + 1 O on both faces", "shape": "it shares one atomic plane's atoms between the sides"}, "work_J_per_m2": 3.01}, {"start": "a trial of moments", "cut": {"bonds_broken_in_the_cell": "2 Sn–O of 2.06 Å, 4 Sn–O of 2.07 Å", "outermost_atoms": "1 Sn + 1 O on both faces", "shape": "it shares one atomic plane's atoms between the sides"}, "work_J_per_m2": 4.84}, {"start": "a shake of the best", "work_J_per_m2": 2.69}], "relaxed_slab_r2SCAN": {"slab_gap_eV": 1.31, "ionisation_energy_of_the_highest_filled_level_which_may_be_a_surface_state_eV": 7.66, "outermost_atoms_of_either_face": [{"element": "O", "depth_ang": 0.0, "moved_outwards_ang": 0.04, "moved_sideways_ang": 0.0, "neighbours_ang": "2 Sn at 1.981", "bader_charge_e": -1.2}, {"element": "Sn", "depth_ang": 1.17, "moved_outwards_ang": 0.18, "moved_sideways_ang": 0.0, "neighbours_ang": "2 O at 1.981, 2 O at 2.119, 2 O at 2.166", "bader_charge_e": 2.53}, {"element": "O", "depth_ang": 1.19, "moved_outwards_ang": 0.16, "moved_sideways_ang": 0.06, "neighbours_ang": "2 Sn at 2.046, 1 Sn at 2.119, 1 O at 2.497", "bader_charge_e": -1.25}, {"element": "Sn", "depth_ang": 1.45, "moved_outwards_ang": -0.09, "moved_sideways_ang": 0.0, "neighbours_ang": "1 O at 1.990, 4 O at 2.046", "bader_charge_e": 2.5}], "structure": {"cell_ang": [[3.203, 0.0, 0.0], [0.0, 6.735, 0.0], [0.0, 0.0, 28.6]], "atoms_ang": ["O 0.000 0.000 6.206", "Sn 0.000 3.367 7.651", "Sn -1.601 0.000 7.372", "O -1.601 2.119 7.396", "O -1.601 -2.119 7.396", "O 0.000 0.000 8.831", "O 0.000 3.367 9.641", "Sn 0.000 6.735 10.876", "Sn -1.601 3.367 10.969", "O -1.601 5.414 10.929", "O -1.601 1.320 10.929", "O 0.000 3.367 12.231", "O 0.000 6.735 12.985", "Sn 0.000 10.102 14.292", "Sn -1.601 6.735 14.292", "O -1.601 8.795 14.292", "O -1.601 4.674 14.292", "O 0.000 6.735 15.599", "O 0.000 10.102 16.352", "Sn 0.000 13.469 17.707", "Sn -1.601 10.102 17.614", "O -1.601 12.149 17.655", "O -1.601 8.055 17.655", "O 0.000 10.102 18.942", "O 0.000 13.469 19.752", "Sn 0.000 16.836 20.932", "Sn -1.601 13.469 21.211", "O -1.601 15.588 21.187", "O -1.601 11.350 21.187", "O 0.000 13.469 22.377"]}}, "run_times": ["r²SCAN relaxation of the crystal, in VASP (6 atoms): 297 s on 16 vCPUs (AMD EPYC).", "a search of cuts and their faces on the learned potential PET-MAD (30 atoms): 532 s on 16 vCPUs (AMD EPYC).", "r²SCAN relaxation of a slab, in VASP, 7 runs (30 atoms): 1,965 to 6,816 s each on 16 vCPUs (AMD EPYC).", "r²SCAN relaxation of a slab, from a shake, in VASP (30 atoms): 2,578 s on 16 vCPUs (AMD EPYC).", "r²SCAN single point of a slab, in VASP, 6 runs (30 atoms): 322 to 1,506 s each on 16 vCPUs (AMD EPYC, Intel Xeon).", "r²SCAN single point of the closed cell, in VASP, 2 runs (30 atoms): 143 to 269 s each on 16 vCPUs (Intel Xeon).", "r²SCAN single point of a partly opened cut, in VASP, 10 runs (30 atoms): 272 to 592 s each on 16 vCPUs (AMD EPYC, Intel Xeon).", "PBEsol relaxation of the crystal, in VASP (6 atoms): 64 s on 16 vCPUs (AMD EPYC).", "PBEsol single point of the closed cell, in VASP (30 atoms): 182 s on 16 vCPUs (AMD EPYC).", "PBEsol single point of a slab, in VASP, 2 runs (30 atoms): 392 to 418 s each on 16 vCPUs (AMD EPYC, Intel Xeon).", "PBEsol single point of a partly opened cut, in VASP (30 atoms): 174 s on 16 vCPUs (Intel Xeon).", "r²SCAN+rVV10 single point of the closed cell, in VASP (30 atoms): 180 s on 16 vCPUs (Intel Xeon).", "r²SCAN+rVV10 single point of a slab, in VASP, 2 runs (30 atoms): 653 to 895 s each on 16 vCPUs (AMD EPYC, Intel Xeon).", "r²SCAN+rVV10 single point of a partly opened cut, in VASP (30 atoms): 683 s on 16 vCPUs (AMD EPYC).", "HSE06 single point of the closed cell, in VASP (30 atoms): 4,517 s on 32 vCPUs (Intel Xeon).", "HSE06 single point of a slab, in VASP (30 atoms): 7,708 s on 32 vCPUs (AMD EPYC).", "a search of faces in a wider cell on the learned potential PET-MAD, 6 runs (60 atoms): 1,313 to 4,383 s each on 16 vCPUs (AMD EPYC).", "r²SCAN phonons and stiffness of the unstrained crystal, in VASP (24 atoms): 916 s on 32 vCPUs (AMD EPYC)."]}